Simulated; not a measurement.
{"series": "Adsorption of the compounds MF6 on a free monolayer of MoS₂, with one top S in 16 missing", "what_changes": "the central atom M", "about": "These values are gathered from the members' own records, and the series may have further members that aren't given here. A pair of members is compared in the methods that have both. The methods disagree on it if two put it in opposite orders, each by more than any stated margin, and it's otherwise too close to tell if one is within that margin. Signs are counted likewise. A percentage is null where the mean size is within the margin. Agreement between methods doesn't show that they're right.", "quantities": [{"quantity": "adsorption energy, in eV", "methods_and_checks": ["Plane-wave PAW DFT, with one adsorbate in a periodic slab's cell. A learned potential proposed the poses, r²SCAN+rVV10 relaxed the best, and the other functionals took its lowest structure, which they relaxed again on metals and left as it was elsewhere, so another form may be lower in them. Each value is for the lowest structure found in which the adsorbate stays whole, counted from the clean slab and the free adsorbate, and is negative for binding. A member that reacted in every start, or in effect in its lowest structure, is missing. Reactions weren't searched for and no barrier was calculated, so a member with no remark on a lower product may be only metastable too. Members can also differ in their cell, as each one's coverage shows, and unlike surfaces in their slab's thickness and in how fully they're ended."], "members": [{"member": "SF6", "note": "0.7 per nm²; no bond to the surface; its class is unchecked against measurements", "r²SCAN+rVV10": -0.29, "rev-vdW-DF2": -0.24, "RPBE-D3": -0.26, "HSE06-D3": -0.34, "ωB97M-V": -0.32}, {"member": "MoF6", "note": "0.7 per nm²; no bond to the surface; its class is unchecked against measurements; its own record has a doubt", "r²SCAN+rVV10": -0.38, "rev-vdW-DF2": -0.33, "RPBE-D3": -0.44, "HSE06-D3": -0.5}, {"member": "WF6", "note": "0.7 per nm²; no bond to the surface; its class is unchecked against measurements", "r²SCAN+rVV10": -0.33, "rev-vdW-DF2": -0.27, "RPBE-D3": -0.38, "HSE06-D3": -0.51, "ωB97M-V": -0.35}], "agreement": {"margin": 0.05, "all methods": {"on_each_member's_sign": {"agree": 3, "disagree": 0}, "on_each_pair's_order": {"agree": 1, "disagree": 0, "too_close_to_tell": 2}}, "rev-vdW-DF2 against r²SCAN+rVV10": {"on_each_member's_sign": {"agree": 3, "disagree": 0}, "on_each_pair's_order": {"agree": 1, "disagree": 0, "too_close_to_tell": 2}, "mean_difference": 0.0533, "mean_absolute_difference_as_percent_of_the_mean_size": 16.0, "mean_absolute_difference_in_changes_between_members_as_percent_of_their_mean_size": 11.1}, "RPBE-D3 against r²SCAN+rVV10": {"on_each_member's_sign": {"agree": 3, "disagree": 0}, "on_each_pair's_order": {"agree": 1, "disagree": 0, "too_close_to_tell": 2}, "mean_difference": -0.0267, "mean_absolute_difference_as_percent_of_the_mean_size": 14.0, "mean_absolute_difference_in_changes_between_members_as_percent_of_their_mean_size": 100.0}, "HSE06-D3 against r²SCAN+rVV10": {"on_each_member's_sign": {"agree": 3, "disagree": 0}, "on_each_pair's_order": {"agree": 1, "disagree": 0, "too_close_to_tell": 2}, "mean_difference": -0.117, "mean_absolute_difference_as_percent_of_the_mean_size": 35.0, "mean_absolute_difference_in_changes_between_members_as_percent_of_their_mean_size": 144.4}, "ωB97M-V against r²SCAN+rVV10": {"on_each_member's_sign": {"agree": 2, "disagree": 0}, "on_each_pair's_order": {"agree": 0, "disagree": 0, "too_close_to_tell": 1}, "mean_difference": -0.025, "mean_absolute_difference_as_percent_of_the_mean_size": 8.1, "mean_absolute_difference_in_changes_between_members_as_percent_of_their_mean_size": null}}}]}